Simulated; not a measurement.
{"material": "Cu3Ge", "structure_type": "space group Pmmn", "space_group": "Pmmn (59)", "method": "Plane-wave PAW DFT, on a perfect, fully ordered crystal. r²SCAN, PBEsol and RPBE each relaxed it at 0 K within its space group, and searched its primitive cell for a lower electronic or magnetic state. Each keeps its own lattice. The main method is r²SCAN, whose lattice and moments any further method takes, with no such search. Spin–orbit coupling is left out unless it's named. The values are thermal means at 295 K over the interpolated bands' Fermi surface, of both spins. ρλ is the resistivity times the mean free path if every state has the same path, and at equal specularity and reflection a lower one usually means that walls and grain boundaries cost less. Its mean is that of the mean conductivity. The ballistic conductance is per area of the named plane. Sheets are counted in the double-zone scheme where the space group sticks bands together. A separate HSE06 run did search for a lower state, and the doubts give its result. These values have no lab check of their own.", "conventional_cell_by_method": {"r²SCAN": {"a_A": 4.1694, "b_A": 5.2348, "c_A": 4.5298}, "PBEsol": {"a_A": 4.1581, "b_A": 5.2073, "c_A": 4.5158}, "RPBE": {"a_A": 4.2787, "b_A": 5.3639, "c_A": 4.6488}}, "primitive_cell_in_r²SCAN": {"vectors_A": [[4.1694, 0.0, 0.0], [0.0, 5.2348, 0.0], [0.0, 0.0, 4.5298]], "fractional_sites": [["Cu", 0.0, 0.0, 0.1642], ["Cu", 0.5, 0.5, 0.8358], ["Cu", 0.0, 0.7514, 0.6635], ["Cu", 0.0, 0.2486, 0.6635], ["Cu", 0.5, 0.2514, 0.3365], ["Cu", 0.5, 0.7486, 0.3365], ["Ge", 0.0, 0.5, 0.1752], ["Ge", 0.5, 0.0, 0.8248]]}, "by_method": {"r²SCAN": {"rho_lambda_1e-16_ohm_m2": {"along a": 8.59, "along b": 9.18, "along c": 11.1, "mean": 9.51}, "ballistic_conductance_1e15_S_m2": {"(001)": 0.707, "(100)": 0.812, "(010)": 0.811, "(110)": 0.839, "(101)": 0.798, "(011)": 0.749, "(111)": 0.795, "mean over all planes": 0.788}, "area_of_both_spins_per_A2": 32.1, "mean_speed_1e5_m_s": 9.72, "states_per_eV_and_atom": 0.263}, "PBEsol": {"rho_lambda_1e-16_ohm_m2": {"along a": 8.48, "along b": 9.07, "along c": 11.4, "mean": 9.49}, "ballistic_conductance_1e15_S_m2": {"(001)": 0.695, "(100)": 0.824, "(010)": 0.819, "(110)": 0.846, "(101)": 0.795, "(011)": 0.747, "(111)": 0.797, "mean over all planes": 0.79}, "area_of_both_spins_per_A2": 32.2, "mean_speed_1e5_m_s": 9.33, "states_per_eV_and_atom": 0.273}, "RPBE": {"rho_lambda_1e-16_ohm_m2": {"along a": 9.06, "along b": 9.72, "along c": 12.1, "mean": 10.1}, "ballistic_conductance_1e15_S_m2": {"(001)": 0.657, "(100)": 0.772, "(010)": 0.767, "(110)": 0.791, "(101)": 0.746, "(011)": 0.7, "(111)": 0.746, "mean over all planes": 0.74}, "area_of_both_spins_per_A2": 30.2, "mean_speed_1e5_m_s": 8.95, "states_per_eV_and_atom": 0.29}, "r²SCAN with spin–orbit coupling": {"rho_lambda_1e-16_ohm_m2": {"along a": 8.61, "along b": 9.28, "along c": 11.1, "mean": 9.56}, "ballistic_conductance_1e15_S_m2": {"(001)": 0.704, "(100)": 0.808, "(010)": 0.803, "(110)": 0.834, "(101)": 0.795, "(011)": 0.745, "(111)": 0.792, "mean over all planes": 0.784}, "area_of_both_spins_per_A2": 32.0, "mean_speed_1e5_m_s": 9.68, "states_per_eV_and_atom": 0.263}, "LAK": {"rho_lambda_1e-16_ohm_m2": {"along a": 8.64, "along b": 9.3, "along c": 10.8, "mean": 9.5}, "ballistic_conductance_1e15_S_m2": {"(001)": 0.718, "(100)": 0.804, "(010)": 0.805, "(110)": 0.835, "(101)": 0.804, "(011)": 0.753, "(111)": 0.797, "mean over all planes": 0.789}, "area_of_both_spins_per_A2": 32.2, "mean_speed_1e5_m_s": 9.78, "states_per_eV_and_atom": 0.259}, "TASK": {"rho_lambda_1e-16_ohm_m2": {"along a": 8.63, "along b": 9.22, "along c": 10.8, "mean": 9.48}, "ballistic_conductance_1e15_S_m2": {"(001)": 0.718, "(100)": 0.808, "(010)": 0.811, "(110)": 0.838, "(101)": 0.805, "(011)": 0.754, "(111)": 0.798, "mean over all planes": 0.791}, "area_of_both_spins_per_A2": 32.3, "mean_speed_1e5_m_s": 10.3, "states_per_eV_and_atom": 0.248}, "HSE06": {"rho_lambda_1e-16_ohm_m2": {"along a": 8.71, "along b": 9.29, "along c": 10.8, "mean": 9.51}, "ballistic_conductance_1e15_S_m2": {"(001)": 0.722, "(100)": 0.8, "(010)": 0.807, "(110)": 0.833, "(101)": 0.803, "(011)": 0.753, "(111)": 0.795, "mean over all planes": 0.788}, "area_of_both_spins_per_A2": 32.1, "mean_speed_1e5_m_s": 11.9, "states_per_eV_and_atom": 0.214}}, "mean_rho_lambda": {"range_across_methods_as_percent_of_their_mean": 6.8, "over_copper's_in_the_same_functional": {"r²SCAN": 1.45, "PBEsol": 1.46, "RPBE": 1.46, "r²SCAN with spin–orbit coupling": 1.45, "LAK": 1.44, "TASK": 1.44, "HSE06": 1.45}}, "sheets_in_r²SCAN_at_0_K_with_at_least_1_percent_of_the_area": [{"copies": 1, "form": "open", "percent_of_the_area": 82.0, "mean_speed_1e5_m_s": 9.6}, {"copies": 2, "form": "closed, around holes", "percent_of_the_area": 16.0, "mean_speed_1e5_m_s": 10.3}, {"copies": 2, "form": "closed, around holes", "percent_of_the_area": 2.2, "mean_speed_1e5_m_s": 8.08}], "percent_of_the_projected_states_within_0.1_eV_of_the_Fermi_level_in_r²SCAN": {"Cu s": 11, "Cu p": 10, "Cu d": 34, "Ge s": 5, "Ge p": 40}, "notes_on_the_results": {"doubts": ["In HSE06 the program warned of a possible lower state, with a gap or unpaired spins, though true metals can get that warning too. A search of the primitive cell found none."]}, "run_times": ["r²SCAN relaxation of the crystal, with a search for lower electronic states, in the DFT code (8 atoms): 816 s on 16 vCPUs (Intel Xeon).", "PBEsol relaxation of the crystal, with a search for lower electronic states, in the DFT code (8 atoms): 103 s on 32 vCPUs (AMD EPYC 9755).", "RPBE relaxation of the crystal, with a search for lower electronic states, in the DFT code (8 atoms): 133 s on 32 vCPUs (AMD EPYC 9755).", "r²SCAN Fermi surface, in the DFT code (8 atoms): 31 s on 16 vCPUs (AMD EPYC).", "PBEsol Fermi surface, in the DFT code (8 atoms): 36 s on 16 vCPUs (Intel Xeon Platinum 8259CL).", "RPBE Fermi surface, in the DFT code (8 atoms): 20 s on 16 vCPUs (Intel Xeon).", "r²SCAN with spin–orbit coupling Fermi surface, in the DFT code (8 atoms): 133 s on 16 vCPUs (Intel Xeon).", "LAK Fermi surface, in the DFT code (8 atoms): 67 s on 16 vCPUs (Intel Xeon).", "TASK Fermi surface, in the DFT code (8 atoms): 46 s on 16 vCPUs (Intel Xeon Platinum 8488C).", "HSE06 Fermi surface, in the DFT code (8 atoms): 83 s on 16 vCPUs (Intel Xeon 6975P-C).", "HSE06 Fermi surface after a search for lower electronic states, in the DFT code (8 atoms): 444 s on 16 vCPUs (Intel Xeon)."]}